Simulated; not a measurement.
{"formula": "MgAt2O6", "space_group": "P2_1", "property": "Bader charges", "method": {"name": "r²SCAN, with Bader's analysis of the density", "program": "our DFT code", "known_error": "In our tests on over 100 crystals, our DFT code's and VASP's mean charges of an element differed by 0.01 e in the median, and by about 0.3 e at most, in perchlorates, where our DFT code's match a calculation with all the electrons."}, "notes": ["A Bader charge is not an oxidation state: in a salt it's usually smaller, and in an alloy it also counts how the atoms share the space.", "Our own script averages the atoms' charges, and gives any maximum of the density on a bond between two like atoms of a non-metal or metalloid to those atoms.", "The values leave out spin–orbit coupling.", "The remaining notes are on the crystal's structure and ground state.", "Nearly all the compounds of At from which the hull is built are copies of like elements' compounds, so a missing competing phase is likelier than usual.", "Spin–orbit coupling, left out unless a result names it, is strong in At. In our r²SCAN tests it raised four astatides' formation energies by 0.2 eV per At atom, lowered KAtF₄'s by as much, and narrowed the astatides' gaps by up to 0.9 eV.", "The gap in r²SCAN is typically 20 to 30% too narrow, by our tests.", "With spin–orbit coupling a gap in r²SCAN is usually too narrow, so it needn't be nearer the real one than the gap without."], "values": {"mean_charges_e": {"Mg": 1.77, "At": 2.78, "O": -1.22}, "mean_basin_volumes_Å3": {"Mg": 4.7, "At": 16.1, "O": 15.0}}, "structure": {"cell": {"a": 5.483, "b": 4.942, "c": 9.386, "beta": 90.29}, "sites": [["Mg", "2a", 0.2353, 0, 0.2451], ["At", "2a", 0.2615, 0.5291, 0.5648], ["At", "2a", 0.2648, 0.0427, 0.8987], ["O", "2a", 0.0331, 0.2362, 0.3864], ["O", "2a", 0.0925, 0.2771, 0.7611], ["O", "2a", 0.1266, 0.2113, 0.068], ["O", "2a", 0.3652, 0.7802, 0.4132], ["O", "2a", 0.4389, 0.7672, 0.0954], ["O", "2a", 0.4572, 0.7291, 0.7069]], "relaxed_in": "r²SCAN", "starting_structure": "a guess, made by putting other elements into another crystal's structure, with its cell estimated from like compounds, by learned potentials and a fit to DFT's volumes"}, "ground_state": {"method": "r²SCAN", "program": "our DFT code", "energy_above_hull_meV_per_atom": 0, "magnetic_order": "none"}, "run_times": {"this_property": ["Our DFT code, r²SCAN single point with Bader charges (18 atoms, 150 k-points): 27 s on 16 vCPUs (Intel Xeon)."]}}